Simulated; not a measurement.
{"material": "P3₁21 Te(10-10) on P-4m2 AlInAs₂(001) [zincblende (100)]", "family": "junctions of semiconductors and insulators", "design": {"substrate": "AlInAs2", "film": "Te", "fit": 1}, "method": "One abrupt interface between two stoichiometric slabs in vacuum, at 0 K, with the film strained to the substrate. Indices are on the axes of each space group's standard setting. Each crystal was relaxed beforehand in r²SCAN+rVV10 in VASP. The learned potential PET-MAD ranked its faces and endings, and with D3 chose the arrangement, and but for magnetic metals and some other magnets set the film's thinning and inner displacements and each slab's far face, which DFT holds as they are. r²SCAN+rVV10 in our DFT code (PAW, 480 eV, dipole correction) relaxed up to 6 Å on each side of the interface, and the same atoms of each slab alone, for up to three pairs of endings. The values are those of the pair with the highest work of separation less the cost of its two cuts, which is the potential's less what the bare slabs gain in DFT. Band edges are those of the unstrained bulk crystals in HSE06, plus any spin–orbit shift from r²SCAN in VASP, lined up by the atoms' potentials in each slab's middle, and followed to the interface along any field there.", "check_against_measurements": {"summary": "The valence offsets were compared with published measurements on 103 pairs, whatever face was measured, and the conduction offsets on 40, many of them derived from measured gaps. They were 0.91 and 0.93 eV off (root mean square). Half of the valence offsets were within 0.38 eV, but 19 missed by over 1 eV, and the worst by 3.9 eV. Sorted afterwards, those with a face that is said to be made neutral by a partly filled plane, or with a warning of a field, did no better than predicting no change, and those with a gap of over 6 eV were about 1.2 eV off. The work and the dipole are unchecked. About a fifth of the library was added after this comparison: most of its magnets, ordered alloys and semimetals, every crystal of over 24 atoms, and those with Pr, Nd or a noble gas.", "properties": {"valence offset": {"bar": "missed, with a mean error in a change of 0.92 eV, against a bar of 0.35 and 1.76 for predicting no change", "least_change_taken_as_resolved": "0.95 eV"}, "conduction offset": {"bar": "missed, with a mean error in a change of 0.70 eV, against a bar of 0.35 and 1.42 for predicting no change", "least_change_taken_as_resolved": "0.95 eV"}}}, "warnings": ["Under this face, AlInAs₂'s ordered cell has planes with unlike shares of In and Al, where a random alloy's are alike. So its bare levels and the values belong to this ordering and ending, and needn't be the alloy's.", "AlInAs₂ is a small ordered cell, which stands for a crystal whose mixed atoms are usually disordered. Its gap and band edges may differ from a random one's by a few tenths of an eV.", "Nothing tests how far the two crystals would react in time, or whether this interface could be grown. Other faces, endings or oxygen contents can give very different values."], "caution": "Some of these results are doubtful; see the notes after them.", "substrate": {"formula": "AlInAs2", "space_group": "P-4m2", "lattice_lengths_A": [4.14, 4.14, 5.898], "face": "(001)", "cells_in_the_ending": 2, "outer_planes_before_relaxing": "In, As₂ at 1.6 Å, Al₂ at 2.9 Å", "on_the_relaxed_bare_face": "each element's outermost atom lies at a depth of 0.0 Å for In, 0.3 Å for As and 1.7 Å for Al", "hse06_gap_eV": 1.4, "r2scan_rvv10_gap_without_spin_orbit_coupling_eV": 1.22, "spin_orbit_coupling_included": true, "bare_ionisation_energy_eV": 4.9, "bare_electron_affinity_eV": 3.5}, "film": {"formula": "Te", "space_group": "P3_121", "lattice_lengths_A": [4.467, 4.467, 5.95], "face": "(10-10)", "cells_in_the_ending": 1, "outer_planes_before_relaxing": "Te, Te at 1.0 Å, Te at 2.1 Å", "note": "The lattice lengths are the unstrained crystal's, and the bare levels the strained film's.", "hse06_gap_eV": 0.41, "r2scan_rvv10_gap_without_spin_orbit_coupling_eV": 0.34, "spin_orbit_coupling_included": true, "bare_ionisation_energy_eV": 4.65, "bare_electron_affinity_eV": 4.24}, "fit": "4 cells of Te(10-10) on 6 of AlInAs₂(001), with [0001] along [110], in 102.8 Å² and 168 atoms; the film is strained by −1.6% and −1.7% in the plane and +2.5% along its normal", "values": {"valence_offset_eV": 0.46, "conduction_offset_eV": -0.53, "work_of_separation_J_per_m2": 0.71, "shortest_distance_across_A": 2.66, "interface_dipole_eV": 0.21, "alignment": "straddling (type I), with the lower conduction edge in Te and the higher valence edge in Te"}, "standard_errors": {}, "definitions": {"valence_offset_eV": "The film's valence edge less the substrate's.", "conduction_offset_eV": "The film's conduction edge less the substrate's.", "work_of_separation_J_per_m2": "The energy to part the interface into two relaxed slabs, with the film still strained.", "shortest_distance_across_A": "The shortest distance between an atom of the substrate and one of the film.", "interface_dipole_eV": "How far joining raises the film's levels against the substrate's, from where a common vacuum level puts them."}, "search": ["the learned potential PET-MAD, with D3's dispersion, relaxed 32 placings, and has a work of separation of 0.69 J/m² for this one", "AlInAs₂(001) is made neutral by a partly filled outer plane, and ends, before relaxing and in 2 cells of its face, in In, As₂ at 1.6 Å, Al₂ at 2.9 Å", "Te ends, before relaxing and in one cell of its face, in Te, Te at 1.0 Å, Te at 2.1 Å", "AlInAs₂'s indices are on its ordered cell's axes, and its (001) is the (100) face of its parent zincblende", "Te is chiral, and the search may have laid it in either hand"], "other_endings": [], "bonding": "shortest distance across 2.66 Å (Te–As, the film's atom first); contacts within 1.17 times their covalent radii and 0.7 Å of both atoms' shortest: Te–As 3.9 per nm² at 2.66–2.77 Å, Te–In 6.8 per nm² at 2.84–3.23 Å", "structure": {"cell_A": [[4.14, 4.14, 0.0], [-12.419, 12.419, 0.0], [0.0, 0.0, 60.48]], "symbols": "In As As Al Al As As In In As As Al Al As As In In As As Al Al As As In In As As Al Al As As In In As As Al Al As As In In As As Al Al As As In In As As Al Al As As In In As As Al Al As As In In As As Al Al As As In In As As Al Al As As In In As As Al Al As As In In As As Al Al As As In Te Te Te Te Te Te Te Te Te Te Te Te Te Te Te Te Te Te Te Te Te Te Te Te Te Te Te Te Te Te Te Te Te Te Te Te Te Te Te Te Te Te Te Te Te Te Te Te Te Te Te Te Te Te Te Te Te Te Te Te Te Te Te Te Te Te Te Te Te Te Te Te", "substrate_atoms": 96, "positions_from_the_learned_potential_A": [[-0.0, 0.01, 7.34], [0.0, 5.82, 7.54], [-0.0, 2.47, 7.54], [-10.35, 14.49, 8.97], [2.07, 6.21, 8.97], [2.09, 4.14, 10.34], [-2.09, 4.14, 10.34], [0.0, 0.0, 11.94], [-0.0, 4.14, 11.94], [0.0, 6.21, 13.54], [-0.0, 2.07, 13.54], [2.07, 2.07, 14.89], [-2.07, 2.07, 14.89], [2.07, 4.14, 16.23], [-2.07, 4.14, 16.23], [0.0, 0.0, 17.84], [-0.0, 4.14, 17.84], [0.0, 6.21, 19.44], [-0.0, 2.07, 19.44], [2.07, 2.07, 20.78], [-2.07, 2.07, 20.78], [2.07, 4.14, 22.13], [-2.07, 4.14, 22.13], [0.0, 0.0, 23.73], [-0.0, 4.14, 23.73], [0.01, 6.19, 25.34], [0.04, 2.08, 25.33], [-10.3, 14.47, 26.65], [-2.03, 2.08, 26.63], [2.12, 4.15, 28.0], [-1.95, 4.15, 27.96], [0.17, 4.61, 29.77], [-4.14, 4.15, 7.34], [-4.14, 9.96, 7.54], [-4.14, 6.61, 7.54], [-2.07, 6.21, 8.97], [-2.07, 10.35, 8.97], [-2.05, 8.28, 10.34], [-6.23, 8.28, 10.34], [-4.14, 4.14, 11.94], [-4.14, 8.28, 11.94], [-4.14, 10.35, 13.54], [-4.14, 6.21, 13.54], [-2.07, 6.21, 14.89], [-6.21, 6.21, 14.89], [-2.07, 8.28, 16.23], [-6.21, 8.28, 16.23], [-4.14, 4.14, 17.84], [-4.14, 8.28, 17.84], [-4.14, 10.35, 19.44], [-4.14, 6.21, 19.44], [-2.07, 6.21, 20.78], [-6.21, 6.21, 20.78], [-2.07, 8.28, 22.13], [-6.21, 8.28, 22.13], [-4.14, 4.14, 23.73], [-4.14, 8.28, 23.73], [-4.17, 10.34, 25.36], [-4.2, 6.21, 25.31], [-2.14, 6.21, 26.58], [-6.24, 6.33, 26.7], [-1.99, 8.25, 27.9], [-6.54, 8.29, 28.15], [-4.22, 8.41, 29.25], [-8.28, 8.29, 7.34], [-8.28, 14.1, 7.54], [-8.28, 10.75, 7.54], [-6.21, 10.35, 8.97], [-6.21, 14.49, 8.97], [-6.19, 12.42, 10.34], [-10.37, 12.42, 10.34], [-8.28, 8.28, 11.94], [-8.28, 12.42, 11.94], [-8.28, 14.49, 13.54], [-8.28, 10.35, 13.54], [-6.21, 10.35, 14.89], [-10.35, 10.35, 14.89], [-6.21, 12.42, 16.23], [-10.35, 12.42, 16.23], [-8.28, 8.28, 17.84], [-8.28, 12.42, 17.84], [-8.28, 14.49, 19.44], [-8.28, 10.35, 19.44], [-6.21, 10.35, 20.78], [-10.35, 10.35, 20.78], [-6.21, 12.42, 22.13], [-10.35, 12.42, 22.13], [-8.28, 8.28, 23.73], [-8.28, 12.42, 23.73], [-8.24, 14.5, 25.34], [-8.29, 10.37, 25.36], [-6.24, 10.36, 26.78], [-6.2, 14.35, 26.73], [-5.91, 12.4, 28.19], [-10.35, 12.43, 27.99], [-8.15, 12.29, 29.45], [-6.19, 9.74, 53.14], [-5.98, 12.36, 52.19], [-7.5, 8.37, 51.06], [-7.57, 11.4, 49.1], [-4.3, 10.95, 48.06], [-8.9, 10.04, 47.01], [-5.99, 9.87, 45.14], [-5.85, 12.5, 44.09], [-7.35, 8.49, 43.05], [-7.54, 11.42, 41.17], [-4.3, 10.95, 40.12], [-8.9, 10.04, 39.08], [-5.99, 9.87, 37.21], [-5.85, 12.5, 36.16], [-7.38, 8.59, 35.06], [-7.47, 11.61, 33.14], [-3.75, 10.67, 30.93], [-8.63, 10.06, 31.11], [-3.09, 6.64, 53.14], [-2.88, 9.25, 52.19], [-4.39, 5.26, 51.06], [-4.46, 8.3, 49.1], [-1.19, 7.84, 48.06], [-5.8, 6.94, 47.01], [-2.88, 6.77, 45.14], [-2.75, 9.39, 44.09], [-4.25, 5.38, 43.05], [-4.43, 8.32, 41.17], [-1.19, 7.84, 40.12], [-5.8, 6.94, 39.08], [-2.88, 6.77, 37.21], [-2.75, 9.39, 36.16], [-4.3, 5.52, 35.11], [-4.22, 8.83, 33.0], [-1.98, 6.35, 32.44], [-4.7, 6.46, 31.45], [0.02, 3.53, 53.14], [0.23, 6.15, 52.19], [-1.29, 2.16, 51.06], [-1.36, 5.2, 49.1], [1.91, 4.74, 48.06], [-2.69, 3.83, 47.01], [0.22, 3.66, 45.14], [0.36, 6.29, 44.09], [-1.14, 2.28, 43.05], [-1.33, 5.22, 41.17], [1.91, 4.74, 40.12], [-2.69, 3.83, 39.08], [0.22, 3.66, 37.21], [0.36, 6.29, 36.16], [-1.15, 2.3, 35.18], [-1.65, 3.65, 31.74], [1.95, 4.64, 32.2], [0.15, 7.77, 29.59], [-9.3, 12.85, 53.14], [-9.09, 15.46, 52.19], [-10.6, 11.47, 51.06], [1.75, 2.09, 49.1], [-7.4, 14.05, 48.06], [0.41, 0.73, 47.01], [-9.09, 12.98, 45.14], [-8.95, 15.6, 44.09], [-10.46, 11.59, 43.05], [1.78, 2.11, 41.17], [-7.4, 14.05, 40.12], [0.41, 0.73, 39.08], [-9.09, 12.98, 37.21], [-8.95, 15.6, 36.16], [-10.48, 11.61, 35.14], [1.83, 1.88, 32.35], [-7.77, 14.12, 31.79], [0.05, 0.47, 29.66]], "relaxed_positions_A": [[-0.0, 0.01, 7.34], [0.0, 5.82, 7.54], [-0.0, 2.47, 7.54], [-10.35, 14.49, 8.97], [2.07, 6.21, 8.97], [2.09, 4.14, 10.34], [-2.09, 4.14, 10.34], [0.0, 0.0, 11.94], [0.0, 4.14, 11.94], [0.0, 6.21, 13.54], [0.0, 2.07, 13.54], [2.07, 2.07, 14.89], [-2.07, 2.07, 14.89], [2.07, 4.14, 16.23], [-2.07, 4.14, 16.23], [0.0, 0.0, 17.84], [0.0, 4.14, 17.84], [0.0, 6.21, 19.44], [0.0, 2.07, 19.44], [2.07, 2.07, 20.78], [-2.07, 2.07, 20.78], [2.07, 4.14, 22.13], [-2.07, 4.14, 22.13], [0.0, 0.0, 23.73], [0.0, 4.14, 23.73], [0.01, 6.19, 25.34], [0.04, 2.08, 25.32], [-10.3, 14.47, 26.64], [-2.02, 2.07, 26.64], [2.14, 4.14, 28.0], [-1.94, 4.16, 27.96], [0.18, 4.55, 29.76], [-4.14, 4.15, 7.34], [-4.14, 9.96, 7.54], [-4.14, 6.61, 7.54], [-2.07, 6.21, 8.97], [-2.07, 10.35, 8.97], [-2.05, 8.28, 10.34], [-6.23, 8.28, 10.34], [-4.14, 4.14, 11.94], [-4.14, 8.28, 11.94], [-4.14, 10.35, 13.54], [-4.14, 6.21, 13.54], [-2.07, 6.21, 14.89], [-6.21, 6.21, 14.89], [-2.07, 8.28, 16.23], [-6.21, 8.28, 16.23], [-4.14, 4.14, 17.84], [-4.14, 8.28, 17.84], [-4.14, 10.35, 19.44], [-4.14, 6.21, 19.44], [-2.07, 6.21, 20.78], [-6.21, 6.21, 20.78], [-2.07, 8.28, 22.13], [-6.21, 8.28, 22.13], [-4.14, 4.14, 23.73], [-4.14, 8.28, 23.73], [-4.17, 10.34, 25.35], [-4.2, 6.21, 25.3], [-2.13, 6.22, 26.58], [-6.23, 6.35, 26.7], [-1.98, 8.25, 27.92], [-6.54, 8.31, 28.16], [-4.22, 8.38, 29.26], [-8.28, 8.29, 7.34], [-8.28, 14.1, 7.54], [-8.28, 10.75, 7.54], [-6.21, 10.35, 8.97], [-6.21, 14.49, 8.97], [-6.19, 12.42, 10.34], [-10.37, 12.42, 10.34], [-8.28, 8.28, 11.94], [-8.28, 12.42, 11.94], [-8.28, 14.49, 13.54], [-8.28, 10.35, 13.54], [-6.21, 10.35, 14.89], [-10.35, 10.35, 14.89], [-6.21, 12.42, 16.23], [-10.35, 12.42, 16.23], [-8.28, 8.28, 17.84], [-8.28, 12.42, 17.84], [-8.28, 14.49, 19.44], [-8.28, 10.35, 19.44], [-6.21, 10.35, 20.78], [-10.35, 10.35, 20.78], [-6.21, 12.42, 22.13], [-10.35, 12.42, 22.13], [-8.28, 8.28, 23.73], [-8.28, 12.42, 23.73], [-8.24, 14.49, 25.33], [-8.28, 10.37, 25.35], [-6.23, 10.36, 26.77], [-6.2, 14.35, 26.74], [-5.89, 12.39, 28.19], [-10.34, 12.43, 27.99], [-8.13, 12.3, 29.46], [-6.23, 9.81, 53.11], [-6.02, 12.42, 52.16], [-7.53, 8.43, 51.03], [-7.6, 11.47, 49.06], [-4.33, 11.01, 48.02], [-8.94, 10.11, 46.98], [-6.02, 9.94, 45.1], [-5.88, 12.56, 44.06], [-7.38, 8.55, 43.01], [-7.57, 11.49, 41.14], [-4.33, 11.01, 40.09], [-8.94, 10.11, 39.05], [-6.02, 9.94, 37.17], [-5.88, 12.56, 36.13], [-7.39, 8.64, 35.04], [-7.48, 11.6, 33.19], [-3.81, 10.63, 30.99], [-8.62, 10.06, 31.15], [-3.12, 6.7, 53.11], [-2.91, 9.32, 52.16], [-4.42, 5.33, 51.03], [-4.5, 8.37, 49.06], [-1.23, 7.91, 48.02], [-5.83, 7.0, 46.98], [-2.91, 6.83, 45.1], [-2.78, 9.46, 44.06], [-4.28, 5.45, 43.01], [-4.47, 8.39, 41.14], [-1.23, 7.91, 40.09], [-5.83, 7.0, 39.05], [-2.91, 6.83, 37.17], [-2.78, 9.46, 36.13], [-4.29, 5.57, 35.06], [-4.26, 8.75, 33.04], [-1.98, 6.29, 32.39], [-4.75, 6.42, 31.46], [-0.02, 3.6, 53.11], [0.19, 6.21, 52.16], [-1.32, 2.22, 51.03], [-1.39, 5.26, 49.06], [1.88, 4.8, 48.02], [-2.73, 3.9, 46.98], [0.19, 3.73, 45.1], [0.33, 6.35, 44.06], [-1.17, 2.35, 43.01], [-1.36, 5.28, 41.14], [1.88, 4.8, 40.09], [-2.73, 3.9, 39.05], [0.19, 3.73, 37.17], [0.33, 6.35, 36.13], [-1.16, 2.36, 35.16], [-1.65, 3.59, 31.72], [1.93, 4.62, 32.17], [0.16, 7.79, 29.62], [-9.33, 12.91, 53.11], [-9.12, 15.53, 52.16], [-10.63, 11.54, 51.03], [1.71, 2.16, 49.06], [-7.44, 14.12, 48.02], [0.38, 0.79, 46.98], [-9.12, 13.04, 45.1], [-8.99, 15.67, 44.06], [-10.49, 11.66, 43.01], [1.74, 2.18, 41.14], [-7.44, 14.12, 40.09], [0.38, 0.79, 39.05], [-9.12, 13.04, 37.17], [-8.99, 15.67, 36.13], [-10.49, 11.67, 35.12], [1.81, 1.85, 32.35], [-7.75, 14.1, 31.81], [0.06, 0.45, 29.67]], "largest_force_eV_per_A": 0.052}, "notes_on_the_results": {"warnings": ["AlInAs₂'s bare levels, and so the dipole, are those of its partly filled plane, and may be far from a real surface's. So may the line-up, where the crystals hardly bond.", "The joined cell has rearranged, moving an atom of Te in Te by 2.3 Å, and another search could end elsewhere.", "Alone, the slab of AlInAs₂ has rearranged, moving an atom of In by 1.2 Å. Its bare levels are that slab's, and the work is measured against it."]}, "run_times": ["structure search with the learned potential PET-MAD and D3 (168 atoms): 306 s on 16 vCPUs (AMD EPYC).", "r²SCAN+rVV10 potentials and edges of a bulk crystal in our DFT code, 2 runs (3 to 4 atoms): 4 s each on 16 vCPUs (AMD EPYC).", "HSE06 band edges of a bulk crystal in our DFT code, 2 runs (3 to 4 atoms): 7 s each on 16 vCPUs (AMD EPYC).", "r²SCAN+rVV10 relaxation of a slab in our DFT code, 3 runs (72 to 168 atoms): 110 to 697 s each on 16 vCPUs (AMD EPYC, Intel Xeon).", "r²SCAN+rVV10 single point of a slab in our DFT code, 3 runs (72 to 168 atoms): 77 to 441 s each on 16 vCPUs (AMD EPYC, Intel Xeon)."]}